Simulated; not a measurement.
{"material": "Cmc2₁ Ag₅SbS₄(110) on P6₃/mmc MnTe(0001)", "family": "junctions of semiconductors and insulators", "design": {"substrate": "MnTe", "film": "Ag5SbS4", "fit": 1}, "method": "One abrupt interface between two stoichiometric slabs in vacuum, at 0 K, with the film strained to the substrate. Indices are on the axes of each space group's standard setting. Each crystal was relaxed beforehand in r²SCAN+rVV10 in VASP. The learned potential PET-MAD ranked its faces and endings, and with D3 chose the arrangement, and but for magnetic metals and some other magnets set the film's thinning and inner displacements and each slab's far face, which DFT holds as they are. r²SCAN+rVV10 in our DFT code (PAW, 480 eV, dipole correction) relaxed up to 6 Å on each side of the interface, and the same atoms of each slab alone, for up to three pairs of endings. The values are those of the pair with the highest work of separation less the cost of its two cuts, which is the potential's less what the bare slabs gain in DFT. Band edges are those of the unstrained bulk crystals in HSE06, plus any spin–orbit shift from r²SCAN in VASP, lined up by the atoms' potentials in each slab's middle, and followed to the interface along any field there.", "check_against_measurements": {"summary": "The valence offsets were compared with published measurements on 103 pairs, whatever face was measured, and the conduction offsets on 40, many of them derived from measured gaps. They were 0.91 and 0.93 eV off (root mean square). Half of the valence offsets were within 0.38 eV, but 19 missed by over 1 eV, and the worst by 3.9 eV. Sorted afterwards, those with a face that is said to be made neutral by a partly filled plane, or with a warning of a field, did no better than predicting no change, and those with a gap of over 6 eV were about 1.2 eV off. The work and the dipole are unchecked. About a fifth of the library was added after this comparison: most of its magnets, ordered alloys and semimetals, every crystal of over 24 atoms, and those with Pr, Nd or a noble gas.", "properties": {"valence offset": {"bar": "missed, with a mean error in a change of 0.92 eV, against a bar of 0.35 and 1.76 for predicting no change", "least_change_taken_as_resolved": "0.95 eV"}, "conduction offset": {"bar": "missed, with a mean error in a change of 0.70 eV, against a bar of 0.35 and 1.42 for predicting no change", "least_change_taken_as_resolved": "0.95 eV"}}}, "warnings": ["HSE06 can miss a magnet's gap by over 1 eV. It makes those of iron(III)'s and chromium(III)'s oxides too wide, and those of manganese(II)'s compounds too narrow.", "Nothing tests how far the two crystals would react in time, or whether this interface could be grown. Other faces, endings or oxygen contents can give very different values."], "caution": "Some of these results are doubtful; see the notes after them.", "substrate": {"formula": "MnTe", "space_group": "P6_3/mmc", "lattice_lengths_A": [4.113, 4.113, 6.571], "face": "(0001)", "cells_in_the_ending": 2, "outer_planes_before_relaxing": "Te, Mn₂ at 1.6 Å", "on_the_relaxed_bare_face": "each element's outermost atom lies at a depth of 0.0 Å for Te and 1.4 Å for Mn", "space_group_note": "The group is that without the spins. The cell was relaxed in a magnetic order of lower symmetry.", "hse06_gap_eV": 1.07, "r2scan_rvv10_gap_without_spin_orbit_coupling_eV": 0.75, "spin_orbit_coupling_included": true, "bare_ionisation_energy_eV": 5.31, "bare_electron_affinity_eV": 4.25}, "film": {"formula": "Ag5SbS4", "space_group": "Cmc2_1", "lattice_lengths_A": [7.787, 12.319, 8.581], "face": "(110)", "cells_in_the_ending": 1, "outer_planes_before_relaxing": "Ag, S at 0.6 Å, S at 1.1 Å, Ag at 1.8 Å (the cut goes through a plane of Ag₂, and leaves it partly filled, with Ag)", "on_the_relaxed_bare_face": "each element's outermost atom lies at a depth of 0.0 Å for S, 0.2 Å for Ag and 2.4 Å for Sb", "note": "The lattice lengths are the unstrained crystal's, and the bare levels the strained film's.", "hse06_gap_eV": 1.48, "r2scan_rvv10_gap_without_spin_orbit_coupling_eV": 1.01, "spin_orbit_coupling_included": true, "bare_ionisation_energy_eV": 6.22, "bare_electron_affinity_eV": 4.74}, "fit": "1 cell of Ag₅SbS₄(110) on 4 of MnTe(0001), with [1-10] along [01-10], in 58.6 Å² and 136 atoms; the film is strained by −2.2% and −4.1% in the plane and +3.7% along its normal", "values": {"valence_offset_eV": -0.78, "conduction_offset_eV": -0.36, "work_of_separation_J_per_m2": 1.24, "shortest_distance_across_A": 2.51, "interface_dipole_eV": 0.13, "alignment": "staggered (type II), with the lower conduction edge in Ag₅SbS₄ and the higher valence edge in MnTe"}, "standard_errors": {}, "definitions": {"valence_offset_eV": "The film's valence edge less the substrate's.", "conduction_offset_eV": "The film's conduction edge less the substrate's.", "work_of_separation_J_per_m2": "The energy to part the interface into two relaxed slabs, with the film still strained.", "shortest_distance_across_A": "The shortest distance between an atom of the substrate and one of the film.", "interface_dipole_eV": "How far joining raises the film's levels against the substrate's, from where a common vacuum level puts them."}, "search": ["the learned potential PET-MAD, with D3's dispersion, relaxed 32 placings, and has a work of separation of 1.22 J/m² for this one", "MnTe(0001) is made neutral by a partly filled outer plane, and ends, before relaxing and in 2 cells of its face, in Te, Mn₂ at 1.6 Å", "Ag₅SbS₄ ends, before relaxing and in one cell of its face, in Ag, S at 0.6 Å, S at 1.1 Å, Ag at 1.8 Å (the cut goes through a plane of Ag₂, and leaves it partly filled, with Ag)", "the potential has no spin, and was given Mg in place of Mn"], "other_endings": [], "bonding": "shortest distance across 2.51 Å (S–Mn, the film's atom first); contacts within 1.17 times their covalent radii and 0.7 Å of both atoms' shortest: S–Mn 6.8 per nm² at 2.51–2.65 Å, Ag–Te 10.2 per nm² at 2.72–3.20 Å, Ag–Mn 5.1 per nm² at 2.75–3.16 Å", "magnetism": ["bulk MnTe is antiferromagnetic, with 4.3 µB on Mn, which came lowest from 6 collinear starts in VASP's r²SCAN before it was relaxed, by 33 meV for each magnetic atom; longer and non-collinear orders weren't tried, and the real crystal's may differ", "in our DFT code's spheres, which differ from VASP's, its magnetic atoms nearest the interface have 4.3 µB on Mn, against 4.3 to 4.4 µB on Mn at the bare face; inside the slab they have 4.4 µB on Mn", "MnTe's cells are counted as magnetic ones, and its slab's moments needn't cancel", "MnTe's spin–orbit shifts are for one arbitrary direction of its spins", "with spins started as in the bulk, the joined cell has 20.0 µB, and its parts 20.0"], "moments_of_the_structures_atoms_bohr_magnetons": [0.01, 4.37, 4.45, -0.02, 0.03, -4.35, -4.42, 0.01, 0.0, 4.36, 4.36, -0.0, 0.0, -4.35, -4.35, 0.0, -0.0, 4.36, 4.36, 0.0, 0.0, -4.36, -4.35, 0.02, 0.0, 4.3, 4.33, 0.04, 0.01, 4.37, 4.45, -0.02, 0.03, -4.35, -4.42, 0.01, 0.0, 4.36, 4.36, -0.0, 0.0, -4.35, -4.35, -0.0, -0.0, 4.36, 4.36, 0.0, 0.0, -4.36, -4.38, 0.01, 0.01, 4.32, 4.31, 0.04, -0.0, -0.0, -0.0, -0.0, -0.0, -0.0, -0.0, -0.0, -0.0, -0.0, -0.0, -0.0, -0.0, -0.0, -0.0, -0.0, -0.0, -0.0, -0.0, -0.0, -0.0, -0.0, -0.0, 0.0, -0.0, -0.0, -0.0, -0.0, 0.0, -0.0, -0.0, 0.0, 0.0, -0.0, 0.0, 0.0, 0.0, 0.0, 0.0, 0.0, 0.0, 0.0, 0.0, 0.0, 0.0, 0.0, 0.0, 0.0, 0.0, 0.0, 0.0, 0.0, 0.0, 0.0, 0.0, 0.0, 0.0, 0.0, 0.0, 0.0, 0.0, 0.0, 0.0, 0.0, 0.0, 0.0, 0.0, 0.0, 0.01, 0.01, 0.01, 0.01, 0.0, 0.01, 0.01, 0.02, 0.02, 0.04, 0.07, 0.04], "structure": {"cell_A": [[-6.169, -3.562, 0.0], [4.113, -7.123, 0.0], [0.0, 0.0, 64.8]], "symbols": "Te Mn Mn Te Te Mn Mn Te Te Mn Mn Te Te Mn Mn Te Te Mn Mn Te Te Mn Mn Te Te Mn Mn Te Te Mn Mn Te Te Mn Mn Te Te Mn Mn Te Te Mn Mn Te Te Mn Mn Te Te Mn Mn Te Te Mn Mn Te Ag S S Ag Ag Ag Sb Ag S S S S Ag Sb Ag Ag Ag Ag S S S S Ag Ag Ag Ag Sb Ag S S S S Ag Sb Ag Ag Ag Ag S S S S Ag Ag Ag Ag Sb Ag S S S S Ag Sb Ag Ag Ag Ag S S S S Ag Ag Ag Ag Sb Ag S S S S Ag Sb Ag Ag Ag S S Ag", "substrate_atoms": 56, "positions_from_the_learned_potential_A": [[-2.34, -6.1, 6.65], [-3.9, -7.0, 8.65], [-2.47, -3.79, 8.2], [2.08, -8.29, 9.85], [-4.12, -4.75, 10.38], [1.96, -3.61, 11.92], [-1.96, -3.5, 11.79], [0.0, -2.37, 13.6], [-2.06, -5.94, 13.6], [2.06, -3.56, 15.24], [-2.06, -3.56, 15.24], [-2.06, -1.19, 16.88], [-4.11, -4.75, 16.88], [2.06, -3.56, 18.53], [-2.06, -3.56, 18.53], [0.0, -2.37, 20.17], [-2.06, -5.94, 20.17], [2.06, -3.56, 21.81], [-2.06, -3.56, 21.81], [-2.06, -1.19, 23.46], [-4.11, -4.75, 23.46], [-4.07, -7.16, 25.18], [-2.13, -3.58, 25.18], [-0.03, -2.42, 26.75], [-2.04, -5.98, 26.93], [1.91, -3.35, 28.64], [-1.96, -3.61, 28.58], [-4.13, -4.58, 30.22], [-0.29, -9.66, 6.65], [-1.84, -10.56, 8.65], [-0.41, -7.35, 8.2], [0.02, -4.73, 9.85], [-2.06, -8.31, 10.38], [4.02, -7.17, 11.92], [0.09, -7.06, 11.79], [2.06, -5.94, 13.6], [0.0, -9.5, 13.6], [0.0, 0.0, 15.24], [0.0, -7.12, 15.24], [0.0, -4.75, 16.88], [-2.06, -8.31, 16.88], [0.0, 0.0, 18.53], [0.0, -7.12, 18.53], [2.06, -5.94, 20.17], [0.0, -9.5, 20.17], [0.0, 0.0, 21.81], [0.0, -7.12, 21.81], [0.0, -4.75, 23.46], [-2.06, -8.31, 23.46], [-2.05, -10.62, 25.18], [0.01, -7.13, 25.23], [2.07, -5.91, 26.96], [-0.01, -9.45, 26.94], [0.06, -0.22, 28.47], [-0.14, -7.1, 28.91], [-2.11, -1.25, 30.34], [-4.98, -3.42, 57.9], [0.52, -8.63, 58.15], [-0.01, -1.85, 57.55], [-0.88, -8.01, 56.37], [2.36, -7.47, 56.47], [-2.86, -2.9, 56.1], [1.19, -2.79, 55.67], [-1.64, -5.19, 54.54], [1.45, -6.22, 54.49], [-4.25, -4.33, 54.44], [-1.84, -7.57, 54.24], [-0.86, -2.9, 54.3], [3.83, -6.81, 54.05], [0.37, -8.0, 53.17], [2.43, -4.6, 52.55], [-0.37, -4.31, 52.21], [-3.65, -4.86, 52.0], [-0.69, -1.52, 51.85], [-0.1, -6.59, 51.23], [-1.97, -9.92, 51.23], [1.5, -3.16, 50.69], [-2.32, -3.12, 50.68], [-2.3, -7.2, 50.05], [2.09, -6.32, 49.91], [-0.04, -8.93, 49.6], [-5.6, -4.3, 49.26], [-1.33, -4.22, 48.73], [-4.21, -6.64, 47.95], [-1.17, -7.74, 47.63], [-0.65, -2.16, 47.56], [1.75, -5.52, 47.54], [-3.43, -4.3, 47.45], [1.23, -8.26, 47.14], [-2.3, -9.53, 46.36], [-0.07, -5.88, 45.8], [-2.96, -5.88, 45.51], [-0.13, -2.83, 45.18], [-3.34, -3.05, 45.02], [-2.75, -8.11, 44.4], [1.56, -7.89, 44.41], [-1.15, -4.69, 43.86], [-4.96, -4.65, 43.86], [1.22, -5.17, 43.23], [-0.55, -7.85, 43.09], [3.48, -6.89, 42.77], [-2.08, -2.27, 42.44], [-3.97, -5.75, 41.91], [-0.69, -4.61, 41.13], [2.35, -5.71, 40.81], [-3.3, -3.69, 40.73], [-0.9, -7.05, 40.71], [0.09, -2.27, 40.63], [-1.42, -9.78, 40.32], [1.22, -7.49, 39.54], [-2.72, -7.41, 38.98], [0.56, -3.85, 38.68], [-2.78, -4.36, 38.35], [0.19, -1.02, 38.2], [0.77, -6.08, 37.58], [-1.09, -9.42, 37.58], [-3.79, -6.22, 37.04], [-1.44, -2.61, 37.04], [-1.43, -6.69, 36.4], [2.98, -5.78, 36.19], [0.88, -8.38, 35.89], [-4.77, -3.79, 35.61], [-0.42, -3.76, 35.17], [-3.25, -6.26, 34.27], [-0.32, -7.34, 33.91], [0.18, -1.69, 33.96], [2.62, -5.11, 33.73], [-2.55, -3.91, 33.96], [2.01, -8.15, 33.17], [-1.42, -9.09, 32.54], [0.63, -5.71, 32.21], [-1.69, -4.08, 31.67], [1.1, -2.91, 31.96], [-1.97, -7.63, 30.6], [0.06, -4.67, 29.95], [2.57, -5.77, 30.02]], "relaxed_positions_A": [[-2.34, -6.1, 6.65], [-3.9, -7.0, 8.65], [-2.47, -3.79, 8.2], [2.08, -8.29, 9.85], [-4.12, -4.75, 10.38], [1.96, -3.61, 11.92], [-1.96, -3.5, 11.79], [0.0, -2.37, 13.6], [-2.06, -5.94, 13.6], [2.06, -3.56, 15.24], [-2.06, -3.56, 15.24], [-2.06, -1.19, 16.88], [-4.11, -4.75, 16.88], [2.06, -3.56, 18.53], [-2.06, -3.56, 18.53], [0.0, -2.37, 20.17], [-2.06, -5.94, 20.17], [2.06, -3.56, 21.81], [-2.06, -3.56, 21.81], [-2.06, -1.19, 23.46], [-4.11, -4.75, 23.46], [-4.07, -7.16, 25.14], [-2.14, -3.6, 25.14], [-0.04, -2.42, 26.68], [-2.04, -6.0, 26.89], [1.87, -3.34, 28.52], [-1.98, -3.63, 28.5], [-4.15, -4.59, 30.06], [-0.29, -9.66, 6.65], [-1.84, -10.56, 8.65], [-0.41, -7.35, 8.2], [0.02, -4.73, 9.85], [-2.06, -8.31, 10.38], [4.02, -7.17, 11.92], [0.09, -7.06, 11.79], [2.06, -5.94, 13.6], [0.0, -9.5, 13.6], [0.0, 0.0, 15.24], [0.0, -7.12, 15.24], [0.0, -4.75, 16.88], [-2.06, -8.31, 16.88], [0.0, 0.0, 18.53], [0.0, -7.12, 18.53], [2.06, -5.94, 20.17], [0.0, -9.5, 20.17], [0.0, 0.0, 21.81], [0.0, -7.12, 21.81], [0.0, -4.75, 23.46], [-2.06, -8.31, 23.46], [-2.04, -10.62, 25.14], [0.01, -7.13, 25.19], [2.07, -5.91, 26.88], [-0.01, -9.45, 26.87], [0.05, -0.21, 28.31], [-0.17, -7.1, 28.9], [-2.1, -1.22, 30.22], [-5.0, -3.42, 57.86], [0.5, -8.64, 58.11], [-0.03, -1.85, 57.51], [-0.9, -8.01, 56.33], [2.34, -7.47, 56.43], [-2.88, -2.9, 56.06], [1.17, -2.79, 55.63], [-1.66, -5.19, 54.5], [1.43, -6.22, 54.45], [-4.27, -4.33, 54.4], [-1.86, -7.57, 54.2], [-0.88, -2.9, 54.26], [3.81, -6.81, 54.01], [0.35, -8.0, 53.13], [2.42, -4.6, 52.51], [-0.39, -4.31, 52.17], [-3.67, -4.87, 51.96], [-0.71, -1.53, 51.81], [-0.12, -6.59, 51.19], [-1.98, -9.92, 51.19], [1.48, -3.16, 50.65], [-2.33, -3.12, 50.64], [-2.32, -7.2, 50.01], [2.08, -6.32, 49.87], [-0.06, -8.93, 49.56], [-5.62, -4.3, 49.22], [-1.34, -4.23, 48.69], [-4.23, -6.64, 47.91], [-1.19, -7.74, 47.59], [-0.67, -2.16, 47.52], [1.73, -5.52, 47.5], [-3.45, -4.31, 47.41], [1.21, -8.26, 47.1], [-2.32, -9.53, 46.32], [-0.09, -5.88, 45.76], [-2.98, -5.88, 45.47], [-0.15, -2.83, 45.14], [-3.35, -3.05, 44.98], [-2.77, -8.12, 44.36], [1.54, -7.89, 44.37], [-1.17, -4.69, 43.82], [-4.98, -4.65, 43.82], [1.2, -5.17, 43.19], [-0.57, -7.85, 43.05], [3.46, -6.9, 42.73], [-2.09, -2.27, 42.4], [-3.99, -5.75, 41.87], [-0.71, -4.61, 41.09], [2.33, -5.71, 40.77], [-3.32, -3.69, 40.69], [-0.92, -7.05, 40.67], [0.07, -2.27, 40.59], [-1.43, -9.79, 40.28], [1.2, -7.5, 39.5], [-2.73, -7.41, 38.94], [0.54, -3.85, 38.64], [-2.79, -4.36, 38.32], [0.17, -1.02, 38.16], [0.75, -6.08, 37.54], [-1.11, -9.42, 37.55], [-3.81, -6.22, 37.0], [-1.46, -2.61, 37.0], [-1.44, -6.69, 36.37], [2.95, -5.8, 36.17], [0.92, -8.37, 35.82], [-4.73, -3.8, 35.59], [-0.43, -3.78, 35.13], [-3.28, -6.28, 34.2], [-0.31, -7.31, 33.88], [0.18, -1.72, 33.92], [2.64, -5.15, 33.72], [-2.56, -3.93, 33.91], [2.01, -8.16, 33.05], [-1.38, -9.08, 32.52], [0.66, -5.68, 32.15], [-1.7, -4.08, 31.61], [1.05, -2.88, 31.85], [-1.94, -7.59, 30.61], [0.06, -4.65, 29.85], [2.62, -5.72, 29.92]], "largest_force_eV_per_A": 0.063}, "notes_on_the_results": {"warnings": ["MnTe's bare levels, and so the dipole, are those of its partly filled plane, and may be far from a real surface's. So may the line-up, where the crystals hardly bond.", "Ag₅SbS₄'s bare levels, and so the dipole, are those of its partly filled plane, and may be far from a real surface's. So may the line-up, where the crystals hardly bond.", "The joined cell has rearranged, moving an atom of Te in MnTe by 4.1 Å and an atom of Ag in Ag₅SbS₄ by 1.4 Å, and another search could end elsewhere.", "Alone, the slab of MnTe has rearranged, moving an atom of Te by 3.3 Å. Its bare levels are that slab's, and the work is measured against it."]}, "run_times": ["structure search with the learned potential PET-MAD and D3 (136 atoms): 339 s on 16 vCPUs (AMD EPYC).", "r²SCAN+rVV10 potentials and edges of a bulk crystal in our DFT code, 2 runs (4 to 20 atoms): 6 to 12 s each on 16 vCPUs (AMD EPYC).", "HSE06 band edges of a bulk crystal in our DFT code (4 atoms): 14 s on 16 vCPUs (AMD EPYC).", "HSE06 band edges of a bulk crystal in our DFT code (20 atoms): 11 s on 60 vCPUs (AMD EPYC).", "r²SCAN+rVV10 relaxation of a slab in our DFT code, 3 runs (56 to 136 atoms): 75 to 1,185 s each on 16 vCPUs (AMD EPYC).", "r²SCAN+rVV10 single point of a slab in our DFT code (136 atoms): 384 s on 60 vCPUs (Intel Xeon).", "r²SCAN+rVV10 single point of a slab in our DFT code, 2 runs (56 to 80 atoms): 129 to 211 s each on 16 vCPUs (AMD EPYC)."]}